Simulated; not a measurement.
{"series": "Paramagnetic pairs with an interstitial O in crystalline InGaZnO₄, with Ga and Zn ordered in rows, at the charge 0", "what_changes": "its partner (a small v is a vacancy)", "about": "These values are gathered from the members' own records, and the series may have further members that aren't given here. A pair of members is compared in the methods that have both. The methods disagree on it if two put it in opposite orders, each by more than any stated margin, and it's otherwise too close to tell if one is within that margin. Signs are counted likewise. A percentage is null where the mean size is within the margin. Agreement between methods doesn't show that they're right.", "quantities": [{"quantity": "the principal hyperfine coupling of ⁶⁹Ga, for the shell and along the axis where it's largest in HSE06, in MHz", "methods_and_checks": ["These are calculated by DFT in VASP, in HSE06, a dielectric-dependent PBE0, r²SCAN and PBEsol, all at HSE06's static structure, with no spin–orbit coupling. Even in the hybrids, a small isotropic part can be off by tens of per cent or more for that reason, as each record's tests on radicals show. Each cell has one k-point. For the same spin density a coupling goes as 1/S. Against measured couplings, HSE06's median error in size was 7% for nuclei other than transition-metal guests' own, which passed our check, and 39% for those, which missed it: d³ and d⁵ ions were too small, and the d⁷ and d⁸ ions of Co, Ni and Cu too large."], "members": [{"member": "Al_Zn, S = 1/2", "note": "never the lowest charge", "HSE06": -69.4, "DD-PBE0": -68.9, "r²SCAN": -71.6, "PBEsol": -60.9}, {"member": "Ga_Zn, S = 1/2", "note": "never the lowest charge", "HSE06": -110.0, "DD-PBE0": -110.0, "r²SCAN": -97.9, "PBEsol": -75.4}, {"member": "H_i, S = 1/2", "note": "never the lowest charge", "HSE06": -75.7, "DD-PBE0": -75.3, "r²SCAN": -72.3, "PBEsol": -53.9}, {"member": "Hf_In, S = 1/2", "note": "on site 2 of In's 2 kinds (6 O at a mean 2.19 Å in the crystal); never the lowest charge", "HSE06": -2.23, "DD-PBE0": -2.15, "r²SCAN": -2.04, "PBEsol": -1.06}, {"member": "Si_Ga, S = 1/2", "note": "never the lowest charge", "HSE06": -48.5, "DD-PBE0": -48.1, "r²SCAN": -51.7, "PBEsol": -41.4}, {"member": "Sn_Ga, S = 1/2", "note": "never the lowest charge", "HSE06": -71.6, "DD-PBE0": -70.8, "r²SCAN": -71.4, "PBEsol": -50.5}], "agreement": {"margin": 1.0, "all methods": {"on_each_member's_sign": {"agree": 6, "disagree": 0}, "on_each_pair's_order": {"agree": 12, "disagree": 2, "too_close_to_tell": 1}}, "DD-PBE0 against HSE06": {"on_each_member's_sign": {"agree": 6, "disagree": 0}, "on_each_pair's_order": {"agree": 15, "disagree": 0}, "mean_difference": 0.363, "mean_absolute_difference_as_percent_of_the_mean_size": 0.6, "mean_absolute_difference_in_changes_between_members_as_percent_of_their_mean_size": 0.8}, "r²SCAN against HSE06": {"on_each_member's_sign": {"agree": 6, "disagree": 0}, "on_each_pair's_order": {"agree": 12, "disagree": 0, "too_close_to_tell": 3}, "mean_difference": 1.75, "mean_absolute_difference_as_percent_of_the_mean_size": 5.6, "mean_absolute_difference_in_changes_between_members_as_percent_of_their_mean_size": 15.0}, "PBEsol against HSE06": {"on_each_member's_sign": {"agree": 6, "disagree": 0}, "on_each_pair's_order": {"agree": 13, "disagree": 2}, "mean_difference": 15.7, "mean_absolute_difference_as_percent_of_the_mean_size": 25.0, "mean_absolute_difference_in_changes_between_members_as_percent_of_their_mean_size": 36.0}}}, {"quantity": "the principal hyperfine coupling of ¹¹⁵In, for the shell and along the axis where it's largest in HSE06, in MHz", "methods_and_checks": ["These are calculated by DFT in VASP, in HSE06, a dielectric-dependent PBE0, r²SCAN and PBEsol, all at HSE06's static structure, with no spin–orbit coupling. Even in the hybrids, a small isotropic part can be off by tens of per cent or more for that reason, as each record's tests on radicals show. Each cell has one k-point. For the same spin density a coupling goes as 1/S. Against measured couplings, HSE06's median error in size was 7% for nuclei other than transition-metal guests' own, which passed our check, and 39% for those, which missed it: d³ and d⁵ ions were too small, and the d⁷ and d⁸ ions of Co, Ni and Cu too large."], "members": [{"member": "Al_Zn, S = 1/2", "note": "never the lowest charge", "HSE06": 3.46, "DD-PBE0": 3.5, "r²SCAN": 3.45, "PBEsol": 2.94}, {"member": "Ga_Zn, S = 1/2", "note": "never the lowest charge", "HSE06": 3.37, "DD-PBE0": 3.33, "r²SCAN": 3.3, "PBEsol": 2.87}, {"member": "H_i, S = 1/2", "note": "never the lowest charge", "HSE06": -5.7, "DD-PBE0": -5.61, "r²SCAN": -6.85, "PBEsol": -6.73}, {"member": "Hf_In, S = 1/2", "note": "on site 2 of In's 2 kinds (6 O at a mean 2.19 Å in the crystal); never the lowest charge", "HSE06": -96.6, "DD-PBE0": -94.9, "r²SCAN": -101.0, "PBEsol": -90.7}, {"member": "Si_Ga, S = 1/2", "note": "never the lowest charge", "HSE06": 3.0, "DD-PBE0": 2.93, "r²SCAN": 3.13, "PBEsol": 2.67}, {"member": "Sn_Ga, S = 1/2", "note": "never the lowest charge", "HSE06": -89.3, "DD-PBE0": -87.9, "r²SCAN": -83.3, "PBEsol": -63.2}], "agreement": {"margin": 1.0, "all methods": {"on_each_member's_sign": {"agree": 6, "disagree": 0}, "on_each_pair's_order": {"agree": 12, "disagree": 0, "too_close_to_tell": 3}}, "DD-PBE0 against HSE06": {"on_each_member's_sign": {"agree": 6, "disagree": 0}, "on_each_pair's_order": {"agree": 12, "disagree": 0, "too_close_to_tell": 3}, "mean_difference": 0.52, "mean_absolute_difference_as_percent_of_the_mean_size": 1.7, "mean_absolute_difference_in_changes_between_members_as_percent_of_their_mean_size": 1.7}, "r²SCAN against HSE06": {"on_each_member's_sign": {"agree": 6, "disagree": 0}, "on_each_pair's_order": {"agree": 12, "disagree": 0, "too_close_to_tell": 3}, "mean_difference": 0.0833, "mean_absolute_difference_as_percent_of_the_mean_size": 5.8, "mean_absolute_difference_in_changes_between_members_as_percent_of_their_mean_size": 7.1}, "PBEsol against HSE06": {"on_each_member's_sign": {"agree": 6, "disagree": 0}, "on_each_pair's_order": {"agree": 12, "disagree": 0, "too_close_to_tell": 3}, "mean_difference": 4.94, "mean_absolute_difference_as_percent_of_the_mean_size": 17.1, "mean_absolute_difference_in_changes_between_members_as_percent_of_their_mean_size": 19.7}}}, {"quantity": "the principal hyperfine coupling of ¹⁷O, for the shell and along the axis where it's largest in HSE06, in MHz", "methods_and_checks": ["These are calculated by DFT in VASP, in HSE06, a dielectric-dependent PBE0, r²SCAN and PBEsol, all at HSE06's static structure, with no spin–orbit coupling. Even in the hybrids, a small isotropic part can be off by tens of per cent or more for that reason, as each record's tests on radicals show. Each cell has one k-point. For the same spin density a coupling goes as 1/S. Against measured couplings, HSE06's median error in size was 7% for nuclei other than transition-metal guests' own, which passed our check, and 39% for those, which missed it: d³ and d⁵ ions were too small, and the d⁷ and d⁸ ions of Co, Ni and Cu too large."], "members": [{"member": "Al_Zn, S = 1/2", "note": "never the lowest charge", "HSE06": -237.0, "DD-PBE0": -236.0, "r²SCAN": -259.0, "PBEsol": -197.0}, {"member": "Ga_Zn, S = 1/2", "note": "never the lowest charge", "HSE06": -239.0, "DD-PBE0": -238.0, "r²SCAN": -261.0, "PBEsol": -194.0}, {"member": "H_i, S = 1/2", "note": "never the lowest charge", "HSE06": -258.0, "DD-PBE0": -257.0, "r²SCAN": -271.0, "PBEsol": -186.0}, {"member": "Hf_In, S = 1/2", "note": "on site 2 of In's 2 kinds (6 O at a mean 2.19 Å in the crystal); never the lowest charge", "HSE06": -228.0, "DD-PBE0": -228.0, "r²SCAN": -249.0, "PBEsol": -195.0}, {"member": "Si_Ga, S = 1/2", "note": "never the lowest charge", "HSE06": -226.0, "DD-PBE0": -225.0, "r²SCAN": -247.0, "PBEsol": -186.0}, {"member": "Sn_Ga, S = 1/2", "note": "never the lowest charge", "HSE06": -248.0, "DD-PBE0": -247.0, "r²SCAN": -265.0, "PBEsol": -203.0}], "agreement": {"margin": 1.0, "all methods": {"on_each_member's_sign": {"agree": 6, "disagree": 0}, "on_each_pair's_order": {"agree": 8, "disagree": 5, "too_close_to_tell": 2}}, "DD-PBE0 against HSE06": {"on_each_member's_sign": {"agree": 6, "disagree": 0}, "on_each_pair's_order": {"agree": 15, "disagree": 0}, "mean_difference": 0.833, "mean_absolute_difference_as_percent_of_the_mean_size": 0.3, "mean_absolute_difference_in_changes_between_members_as_percent_of_their_mean_size": 2.3}, "r²SCAN against HSE06": {"on_each_member's_sign": {"agree": 6, "disagree": 0}, "on_each_pair's_order": {"agree": 15, "disagree": 0}, "mean_difference": -19.3, "mean_absolute_difference_as_percent_of_the_mean_size": 8.1, "mean_absolute_difference_in_changes_between_members_as_percent_of_their_mean_size": 27.0}, "PBEsol against HSE06": {"on_each_member's_sign": {"agree": 6, "disagree": 0}, "on_each_pair's_order": {"agree": 8, "disagree": 5, "too_close_to_tell": 2}, "mean_difference": 45.8, "mean_absolute_difference_as_percent_of_the_mean_size": 19.2, "mean_absolute_difference_in_changes_between_members_as_percent_of_their_mean_size": 96.8}}}, {"quantity": "the principal hyperfine coupling of ⁶⁷Zn, for the shell and along the axis where it's largest in HSE06, in MHz", "methods_and_checks": ["These are calculated by DFT in VASP, in HSE06, a dielectric-dependent PBE0, r²SCAN and PBEsol, all at HSE06's static structure, with no spin–orbit coupling. Even in the hybrids, a small isotropic part can be off by tens of per cent or more for that reason, as each record's tests on radicals show. Each cell has one k-point. For the same spin density a coupling goes as 1/S. Against measured couplings, HSE06's median error in size was 7% for nuclei other than transition-metal guests' own, which passed our check, and 39% for those, which missed it: d³ and d⁵ ions were too small, and the d⁷ and d⁸ ions of Co, Ni and Cu too large."], "members": [{"member": "Al_Zn, S = 1/2", "note": "never the lowest charge", "HSE06": -10.1, "DD-PBE0": -10.1, "r²SCAN": -11.2, "PBEsol": -7.92}, {"member": "Ga_Zn, S = 1/2", "note": "never the lowest charge", "HSE06": -13.9, "DD-PBE0": -13.8, "r²SCAN": -15.5, "PBEsol": -11.1}, {"member": "H_i, S = 1/2", "note": "never the lowest charge", "HSE06": -21.2, "DD-PBE0": -21.1, "r²SCAN": -21.2, "PBEsol": -17.3}, {"member": "Hf_In, S = 1/2", "note": "on site 2 of In's 2 kinds (6 O at a mean 2.19 Å in the crystal); never the lowest charge", "HSE06": -24.3, "DD-PBE0": -24.3, "r²SCAN": -22.6, "PBEsol": -18.3}, {"member": "Si_Ga, S = 1/2", "note": "never the lowest charge", "HSE06": -12.0, "DD-PBE0": -12.0, "r²SCAN": -12.9, "PBEsol": -8.9}, {"member": "Sn_Ga, S = 1/2", "note": "never the lowest charge", "HSE06": -26.0, "DD-PBE0": -26.0, "r²SCAN": -23.2, "PBEsol": -17.8}], "agreement": {"margin": 1.0, "all methods": {"on_each_member's_sign": {"agree": 6, "disagree": 0}, "on_each_pair's_order": {"agree": 11, "disagree": 0, "too_close_to_tell": 4}}, "DD-PBE0 against HSE06": {"on_each_member's_sign": {"agree": 6, "disagree": 0}, "on_each_pair's_order": {"agree": 15, "disagree": 0}, "mean_difference": 0.0333, "mean_absolute_difference_as_percent_of_the_mean_size": 0.2, "mean_absolute_difference_in_changes_between_members_as_percent_of_their_mean_size": 0.6}, "r²SCAN against HSE06": {"on_each_member's_sign": {"agree": 6, "disagree": 0}, "on_each_pair's_order": {"agree": 14, "disagree": 0, "too_close_to_tell": 1}, "mean_difference": 0.15, "mean_absolute_difference_as_percent_of_the_mean_size": 7.5, "mean_absolute_difference_in_changes_between_members_as_percent_of_their_mean_size": 25.3}, "PBEsol against HSE06": {"on_each_member's_sign": {"agree": 6, "disagree": 0}, "on_each_pair's_order": {"agree": 11, "disagree": 0, "too_close_to_tell": 4}, "mean_difference": 4.36, "mean_absolute_difference_as_percent_of_the_mean_size": 24.4, "mean_absolute_difference_in_changes_between_members_as_percent_of_their_mean_size": 32.7}}}]}